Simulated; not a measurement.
{"property": "segregation of a dopant, solute or vacancy to a planar fault", "host": "GaSb", "host_structure": "zinc-blende", "fault": "antiphase boundary on (1 1 0)", "guest": "P on a site of Sb, neutral", "series": ["Guests on sites of Sb at the antiphase boundary on (1 1 0) in zinc-blende GaSb"], "definition": "A segregation energy is that of the cell with the guest at a site, less that with it at the reference, 7.6 Å from the fault's middle. A negative one means that the fault binds the guest. The two elements change places across the boundary, so that as built like atoms bond, as many of each. The record is for this charge alone, which needn't be the stable one.", "method": "r²SCAN in VASP 6.6.1, with plane waves and PAW, in a fixed periodic cell of 128 sites, in which the faults lie 17 Å apart and the guest 10.6 Å from its images. The learned potential PET-MAD, which knows no charge, relaxed 16 starts, with the guest or its neighbours pushed off each site. r²SCAN relaxed every atom, from each ideal site, shaken and without symmetry. It took the PAW files Sb_GW, Ga and P, and our own optimiser moved the atoms. Any Bader charges are critic2's, on VASP's grid, and any moments are within the PAW spheres. The plane waves had a cutoff of 350 eV, with Gaussian smearing of 0.01 eV, and energies are taken to zero width. The k-mesh was 2×2×1, shifted off Γ. Each final structure was run with and without spin, unless it had closed shells and a gap of over 0.4 eV, and the lower state kept. HSE06 and PBEsol repeated the main sites as single points on r²SCAN's structures, at 350 and 350 eV. The structures were scaled by 0.999 for PBEsol, which brings the pure host to that functional's own volume. HSE06 began from r²SCAN's spin, at the one k-point (¼, ¼, ¼) and with a coarser grid for the orbitals, and its energies add r²SCAN's change from those to its own mesh and grid. There is no spin–orbit coupling, and no vibration or temperature. Neighbours are listed out to 3.24 Å, or to 1.22 times the nearest one's distance if that is more. The clean fault's and the perfect crystal's values are from smaller cells, with their own meshes and cutoffs.", "known_errors": "No segregation energy has been checked against a measurement. Wider or longer cells moved ten guests' energies by 0.003 eV (3%) on average, and at most by 0.019. A search with about three times the starts, and harder shakes, changed one of 32 cases drawn at random by over 0.01 eV: an interstitial H, by 0.08. None of those guests had a lone pair. Any checks and tests that are quoted were made in another program, our DFT code, on like cells. On 33 cases in semiconductors, the two programs' segregation energies differed on average by 0.005 eV (2%) in r²SCAN and 0.004 (2%) in HSE06, and at most by 0.04 of 1.5 eV.", "segregation_energy_on_the_site_nearest_the_fault's_middle_eV": {"r2SCAN": 0.15, "HSE06": 0.147, "PBEsol": 0.131}, "agreement": "The methods agree on the sign. They span 0.019, or 13% of their mean size.", "lowest_site_near_the_fault": {"height_ang": -3.25, "segregation_energy_eV": {"r2SCAN": -0.008, "HSE06": -0.01, "PBEsol": -0.01}}, "sites": [{"height_ang": -1.17, "segregation_energy_eV": {"r2SCAN": 0.15, "HSE06": 0.147, "PBEsol": 0.131}, "r2SCAN": {"without_the_guest": {"neighbours_ang": "3 Ga at 2.671, 1 Sb at 2.836"}, "neighbours_ang": "1 Ga at 2.447, 2 Ga at 2.460, 1 Sb at 2.598", "move_off_the_site_ang": 0.05, "bader_charge_e": -0.7, "gap_on_a_mesh_that_misses_the_band_edges_eV": 1.21}}, {"height_ang": -3.25, "segregation_energy_eV": {"r2SCAN": -0.008, "HSE06": -0.01, "PBEsol": -0.01}, "r2SCAN": {"without_the_guest": {"neighbours_ang": "3 Ga at 2.652, 1 Ga at 2.670"}, "neighbours_ang": "1 Ga at 2.430, 2 Ga at 2.438, 1 Ga at 2.451", "move_off_the_site_ang": 0.01, "bader_charge_e": -0.8, "gap_on_a_mesh_that_misses_the_band_edges_eV": 1.17}}, {"height_ang": -5.43, "segregation_energy_eV": {"r2SCAN": 0.003}, "r2SCAN": {"without_the_guest": {"neighbours_ang": "4 Ga at 2.656"}, "neighbours_ang": "2 Ga at 2.438, 2 Ga at 2.444", "move_off_the_site_ang": 0.01, "bader_charge_e": -0.8, "gap_on_a_mesh_that_misses_the_band_edges_eV": 1.2}}, {"height_ang": -7.6, "role": "the reference", "stands_at_eV": 0.0, "r2SCAN": {"without_the_guest": {"neighbours_ang": "4 Ga at 2.655"}, "neighbours_ang": "2 Ga at 2.436, 2 Ga at 2.444", "move_off_the_site_ang": 0.01, "bader_charge_e": -0.8, "gap_on_a_mesh_that_misses_the_band_edges_eV": 1.19}}], "relaxation_volume_at_the_reference_from_the_cell's_pressure_r2SCAN_ang3": -19.4, "clean_fault_r2SCAN": {"energy_mJ_per_m2": 201, "expansion_along_the_normal_ang": 0.016, "volume_for_each_site_ang3": 28.86}, "perfect_crystal_r2SCAN": {"space_group": "F-43m (216)", "unstrained_cell_to_which_the_indices_refer": {"a_ang": 6.133, "b_ang": 6.133, "c_ang": 6.133, "alpha": 90.0, "beta": 90.0, "gamma": 90.0}, "bulk_modulus_at_fixed_shape_and_sites_GPa": 54, "unstrained_gap_on_its_own_denser_mesh_eV": 0.44}, "structures_r2SCAN": {"about": "The atoms are those nearest the guest, in Å from it, with z along the fault's normal.", "cell_ang": [[8.673, -6.133, 0.0], [8.673, 6.133, 0.0], [0.0, 0.0, 34.724]], "at_a_height_of_-1.17_ang": ["P 0.000 0.000 0.000", "Ga 0.002 1.474 -1.953", "Ga -1.979 -1.452 0.155", "Ga 1.980 -1.451 0.155", "Sb 0.002 1.473 2.141", "Ga -2.114 -2.950 2.093", "Ga 2.117 -2.949 2.092", "Sb -2.141 -2.963 -2.067", "Sb 2.143 -2.962 -2.067", "Sb 0.001 0.036 -4.209", "Sb -4.278 -0.033 -0.020", "Sb 4.281 -0.033 -0.020", "Sb -2.139 3.085 -2.070", "Sb 2.142 3.085 -2.070", "Ga -2.160 3.094 2.085", "Ga 2.164 3.095 2.086", "Ga 0.002 -0.074 4.348"], "at_the_reference": ["P 0.000 0.000 0.000", "Ga 0.000 1.408 1.989", "Ga 0.001 1.411 -1.986", "Ga 1.998 -1.407 0.003", "Ga -1.998 -1.408 0.003", "Sb 0.000 -0.006 -4.260", "Sb -2.142 3.021 -2.125", "Sb 0.000 0.014 4.271", "Sb 2.137 -3.026 -2.125", "Sb -2.142 3.018 2.132", "Sb 2.143 3.021 -2.126", "Sb -2.137 -3.026 -2.125", "Sb 2.143 3.018 2.132", "Sb 2.137 -3.028 2.132", "Sb -2.137 -3.028 2.131", "Sb 4.288 -0.002 -0.001", "Sb -4.288 -0.001 0.000"]}, "run_times": ["r²SCAN relaxation of the perfect crystal, in VASP (2 atoms): 129 s on 16 vCPUs (AMD EPYC).", "a search of a boundary's structures on the learned potential PET-MAD (32 atoms): 47 s on 16 vCPUs (AMD EPYC).", "r²SCAN relaxation of a fault, with single points of it and of the perfect crystal, in VASP (32 atoms): 2,581 s on 32 vCPUs (AMD EPYC).", "a search of a guest's sites and forms on the learned potential PET-MAD (128 atoms): 47 s on 16 vCPUs (AMD EPYC).", "r²SCAN runs of the wide cell without a guest, in VASP, 2 runs (128 atoms): 560 to 2,312 s each on 32 vCPUs (AMD EPYC).", "r²SCAN relaxation and single point of a guest at one site, in VASP, 4 runs (128 atoms): 1,294 to 1,714 s each on 32 vCPUs (AMD EPYC, Intel Xeon).", "HSE06 single points on r²SCAN's structures, in VASP, 3 runs (128 atoms): 1,022 to 1,343 s each on 32 vCPUs (AMD EPYC, Intel Xeon).", "PBEsol search for the perfect crystal's volume, in VASP (2 atoms): 32 s on 16 vCPUs (AMD EPYC).", "PBEsol single points on r²SCAN's structures, in VASP, 3 runs (128 atoms): 157 to 190 s each on 32 vCPUs (AMD EPYC, Intel Xeon)."]}